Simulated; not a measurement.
{"material": "P4/nmm SrHCl(001) on I-4 ZnIn₂Se₄(100)", "family": "junctions of semiconductors and insulators", "design": {"substrate": "ZnIn2Se4", "film": "SrHCl", "fit": 1}, "method": "One abrupt interface between two stoichiometric slabs in vacuum, at 0 K, with the film strained to the substrate. Indices are on the axes of each space group's standard setting. Each crystal was relaxed beforehand in r²SCAN+rVV10 in VASP. The learned potential PET-MAD ranked its faces and endings, and with D3 chose the arrangement, and but for magnetic metals and some other magnets set the film's thinning and inner displacements and each slab's far face, which DFT holds as they are. r²SCAN+rVV10 in our DFT code (PAW, 480 eV, dipole correction) relaxed up to 6 Å on each side of the interface, and the same atoms of each slab alone, for up to three pairs of endings. The values are those of the pair with the highest work of separation less the cost of its two cuts, which is the potential's less what the bare slabs gain in DFT. Band edges are those of the unstrained bulk crystals in HSE06, plus any spin–orbit shift from r²SCAN in VASP, lined up by the atoms' potentials in each slab's middle, and followed to the interface along any field there.", "check_against_measurements": {"summary": "The valence offsets were compared with published measurements on 103 pairs, whatever face was measured, and the conduction offsets on 40, many of them derived from measured gaps. They were 0.91 and 0.93 eV off (root mean square). Half of the valence offsets were within 0.38 eV, but 19 missed by over 1 eV, and the worst by 3.9 eV. Sorted afterwards, those with a face that is said to be made neutral by a partly filled plane, or with a warning of a field, did no better than predicting no change, and those with a gap of over 6 eV were about 1.2 eV off. The work and the dipole are unchecked. About a fifth of the library was added after this comparison: most of its magnets, ordered alloys and semimetals, every crystal of over 24 atoms, and those with Pr, Nd or a noble gas.", "properties": {"valence offset": {"bar": "missed, with a mean error in a change of 0.92 eV, against a bar of 0.35 and 1.76 for predicting no change", "least_change_taken_as_resolved": "0.95 eV"}, "conduction offset": {"bar": "missed, with a mean error in a change of 0.70 eV, against a bar of 0.35 and 1.42 for predicting no change", "least_change_taken_as_resolved": "0.95 eV"}}}, "known_limit": "Our DFT code often warns that a k-mesh, which is shifted off Γ, lacks the crystal's symmetry. For 107 bulk crystals with that warning, the HSE06 gaps were within 0.1 eV of VASP's. Its effect on the slabs is untested.", "warnings": ["Nothing tests how far the two crystals would react in time, or whether this interface could be grown. Other faces, endings or oxygen contents can give very different values."], "caution": "Some of these results are doubtful; see the notes after them.", "substrate": {"formula": "ZnIn2Se4", "space_group": "I-4", "lattice_lengths_A": [5.704, 5.704, 11.548], "face": "(100)", "cells_in_the_ending": 1, "outer_planes_before_relaxing": "Se₂, ZnIn₂ at 1.6 Å, Se₃ at 3.0 Å (the cut goes through a plane of Se₃, and leaves it partly filled, with Se₂)", "on_the_relaxed_bare_face": "each element's outermost atom lies at a depth of 0.0 Å for Se, 1.3 Å for In and 2.0 Å for Zn", "hse06_gap_eV": 1.82, "r2scan_rvv10_gap_without_spin_orbit_coupling_eV": 1.47, "spin_orbit_coupling_included": true, "bare_ionisation_energy_eV": 6.76, "bare_electron_affinity_eV": 4.95}, "film": {"formula": "SrHCl", "space_group": "P4/nmm", "lattice_lengths_A": [4.085, 4.085, 6.942], "face": "(001)", "cells_in_the_ending": 1, "outer_planes_before_relaxing": "Cl, Sr at 1.0 Å, H₂ at 2.4 Å", "on_the_relaxed_bare_face": "each element's outermost atom lies at a depth of 0.0 Å for Cl, 1.1 Å for Sr and 2.5 Å for H", "note": "The lattice lengths are the unstrained crystal's, and the bare levels the strained film's.", "hse06_gap_eV": 5.04, "r2scan_rvv10_gap_without_spin_orbit_coupling_eV": 4.34, "spin_orbit_coupling_included": true, "bare_ionisation_energy_eV": 6.93, "bare_electron_affinity_eV": 1.88}, "fit": "4 cells of SrHCl(001) on 1 of ZnIn₂Se₄(100), with [110] along [010], in 65.9 Å² and 128 atoms; the film is strained by −0.1% and −1.2% in the plane and +0.8% along its normal", "values": {"valence_offset_eV": -0.0, "conduction_offset_eV": 3.22, "work_of_separation_J_per_m2": 0.19, "shortest_distance_across_A": 3.4, "interface_dipole_eV": 0.16, "alignment": "between types I and II, as the two valence edges are nearly level"}, "standard_errors": {}, "definitions": {"valence_offset_eV": "The film's valence edge less the substrate's.", "conduction_offset_eV": "The film's conduction edge less the substrate's.", "work_of_separation_J_per_m2": "The energy to part the interface into two relaxed slabs, with the film still strained.", "shortest_distance_across_A": "The shortest distance between an atom of the substrate and one of the film.", "interface_dipole_eV": "How far joining raises the film's levels against the substrate's, from where a common vacuum level puts them."}, "search": ["the learned potential PET-MAD, with D3's dispersion, relaxed 32 placings, and has a work of separation of 0.34 J/m² for this one", "ZnIn₂Se₄ ends, before relaxing and in one cell of its face, in Se₂, ZnIn₂ at 1.6 Å, Se₃ at 3.0 Å (the cut goes through a plane of Se₃, and leaves it partly filled, with Se₂)", "SrHCl ends, before relaxing and in one cell of its face, in Cl, Sr at 1.0 Å, H₂ at 2.4 Å"], "other_endings": [], "bonding": "shortest distance across 3.40 Å (Sr–Se, the film's atom first); contacts within 1.17 times their covalent radii and 0.7 Å of both atoms' shortest: Sr–Se 3.0 per nm² at 3.40–3.43 Å", "structure": {"cell_A": [[5.704, 0.0, 0.0], [0.0, 11.548, 0.0], [0.0, 0.0, 57.6]], "symbols": "Se Se Zn In In Se Se Se Se Zn In In Se Se Se Se Zn In In Se Se Se Se Zn In In Se Se Se Se Zn In In Se Se Se Se Zn In In Se Se Se Se Zn In In Se Se Se Se Zn In In Se Se Cl Sr H H Sr Cl Cl Sr H H Sr Cl Cl Sr H H Sr Cl Cl Sr H H Sr Cl Cl Sr H H Sr Cl Cl Sr H H Sr Cl Cl Sr H H Sr Cl Cl Sr H H Sr Cl Cl Sr H H Sr Cl Cl Sr H H Sr Cl Cl Sr H H Sr Cl Cl Sr H H Sr Cl", "substrate_atoms": 56, "positions_from_the_learned_potential_A": [[4.33, 10.2, 6.51], [1.54, 7.04, 6.55], [2.51, 6.18, 8.46], [3.22, 11.06, 8.55], [0.02, 8.53, 7.87], [1.35, 4.26, 9.43], [4.47, 1.53, 9.55], [4.18, 7.36, 9.7], [1.33, 9.95, 9.8], [0.01, 0.02, 11.09], [5.69, 5.77, 11.07], [2.84, 2.9, 11.07], [4.2, 10.03, 12.3], [1.62, 7.29, 12.42], [1.23, 1.52, 12.57], [4.35, 4.26, 12.7], [2.85, 5.77, 13.92], [2.85, 0.0, 13.92], [5.7, 8.66, 13.92], [1.35, 4.26, 15.15], [4.48, 1.52, 15.27], [4.08, 7.29, 15.43], [1.5, 10.03, 15.55], [5.7, 0.0, 16.78], [5.7, 5.77, 16.78], [2.85, 2.89, 16.78], [4.2, 10.03, 18.0], [1.62, 7.29, 18.13], [1.23, 1.52, 18.28], [4.35, 4.26, 18.4], [2.85, 5.77, 19.63], [2.85, 0.0, 19.63], [5.7, 8.66, 19.63], [1.35, 4.26, 20.86], [4.48, 1.52, 20.98], [4.08, 7.29, 21.13], [1.5, 10.03, 21.25], [5.7, 0.0, 22.48], [5.7, 5.77, 22.48], [2.85, 2.89, 22.48], [4.2, 10.03, 23.71], [1.62, 7.29, 23.83], [1.22, 1.5, 23.99], [4.35, 4.28, 24.11], [2.86, 5.82, 25.31], [2.84, 11.52, 25.31], [0.01, 8.66, 25.32], [1.52, 4.17, 26.56], [4.37, 1.55, 26.69], [4.1, 7.32, 26.89], [1.5, 10.0, 27.0], [0.28, 0.31, 27.91], [5.39, 5.31, 27.82], [2.82, 2.74, 28.46], [1.2, 1.36, 29.78], [4.05, 4.56, 29.79], [4.3, 4.24, 51.09], [4.3, 1.35, 49.96], [2.87, 2.8, 48.55], [0.01, 2.79, 48.55], [4.29, 4.24, 47.14], [4.3, 1.35, 46.08], [4.3, 4.24, 44.01], [4.3, 1.35, 42.96], [2.87, 2.79, 41.54], [0.02, 2.79, 41.54], [4.3, 4.24, 40.12], [4.3, 1.35, 39.08], [4.3, 4.24, 37.01], [4.29, 1.36, 35.86], [2.87, 2.79, 34.52], [0.02, 2.79, 34.52], [4.31, 4.24, 33.05], [4.26, 1.3, 32.15], [4.3, 10.02, 51.09], [4.3, 7.13, 49.96], [2.87, 8.57, 48.55], [0.01, 8.56, 48.55], [4.29, 10.01, 47.14], [4.3, 7.12, 46.08], [4.3, 10.01, 44.01], [4.3, 7.12, 42.96], [2.87, 8.57, 41.54], [0.02, 8.57, 41.54], [4.3, 10.01, 40.12], [4.3, 7.12, 39.08], [4.3, 10.01, 37.01], [4.3, 7.12, 35.92], [2.87, 8.57, 34.58], [0.02, 8.57, 34.58], [4.29, 10.01, 33.14], [4.32, 7.23, 32.08], [1.45, 7.13, 51.09], [1.44, 4.24, 49.96], [0.01, 5.68, 48.55], [2.86, 5.68, 48.55], [1.44, 7.12, 47.14], [1.44, 4.24, 46.08], [1.44, 7.12, 44.01], [1.44, 4.24, 42.96], [0.02, 5.68, 41.54], [2.87, 5.68, 41.54], [1.44, 7.12, 40.12], [1.44, 4.24, 39.08], [1.44, 7.12, 37.01], [1.45, 4.23, 35.86], [0.01, 5.69, 34.55], [2.89, 5.69, 34.55], [1.46, 7.14, 33.15], [1.45, 4.31, 32.16], [1.45, 1.36, 51.09], [1.44, 10.01, 49.96], [0.01, 11.46, 48.55], [2.86, 11.45, 48.55], [1.44, 1.35, 47.14], [1.44, 10.01, 46.08], [1.44, 1.35, 44.01], [1.44, 10.01, 42.96], [0.02, 11.45, 41.54], [2.87, 11.45, 41.54], [1.44, 1.35, 40.12], [1.44, 10.01, 39.08], [1.44, 1.35, 37.01], [1.44, 10.02, 35.92], [0.03, 11.44, 34.54], [2.85, 11.44, 34.54], [1.43, 1.34, 33.01], [1.44, 9.91, 32.05]], "relaxed_positions_A": [[4.33, 10.2, 6.51], [1.54, 7.04, 6.55], [2.51, 6.18, 8.46], [3.22, 11.06, 8.55], [0.02, 8.53, 7.87], [1.35, 4.26, 9.43], [4.47, 1.53, 9.55], [4.18, 7.36, 9.7], [1.33, 9.95, 9.8], [0.01, 0.02, 11.09], [5.69, 5.77, 11.07], [2.84, 2.9, 11.07], [4.2, 10.03, 12.3], [1.62, 7.29, 12.42], [1.23, 1.52, 12.57], [4.35, 4.26, 12.7], [2.85, 5.77, 13.92], [2.85, 0.0, 13.92], [5.7, 8.66, 13.92], [1.35, 4.26, 15.15], [4.48, 1.52, 15.27], [4.08, 7.29, 15.43], [1.5, 10.03, 15.55], [5.7, 0.0, 16.78], [5.7, 5.77, 16.78], [2.85, 2.89, 16.78], [4.2, 10.03, 18.0], [1.62, 7.29, 18.13], [1.23, 1.52, 18.28], [4.35, 4.26, 18.4], [2.85, 5.77, 19.63], [2.85, 0.0, 19.63], [5.7, 8.66, 19.63], [1.35, 4.26, 20.86], [4.48, 1.52, 20.98], [4.08, 7.29, 21.13], [1.5, 10.03, 21.25], [5.7, 0.0, 22.48], [5.7, 5.77, 22.48], [2.85, 2.89, 22.48], [4.2, 10.03, 23.71], [1.62, 7.29, 23.83], [1.22, 1.5, 23.98], [4.35, 4.27, 24.1], [2.85, 5.81, 25.34], [2.84, 11.53, 25.32], [-0.0, 8.65, 25.33], [1.53, 4.14, 26.54], [4.36, 1.57, 26.67], [4.13, 7.29, 26.87], [1.51, 10.0, 26.98], [0.31, 0.34, 27.89], [5.44, 5.27, 27.88], [2.86, 2.73, 28.52], [1.1, 1.46, 29.75], [3.97, 4.65, 29.78], [4.29, 4.25, 51.11], [4.29, 1.36, 49.98], [2.86, 2.81, 48.57], [0.01, 2.8, 48.57], [4.28, 4.25, 47.16], [4.29, 1.36, 46.09], [4.29, 4.25, 44.02], [4.29, 1.36, 42.98], [2.86, 2.8, 41.56], [0.01, 2.8, 41.56], [4.29, 4.25, 40.14], [4.29, 1.36, 39.1], [4.29, 4.25, 37.02], [4.29, 1.36, 35.97], [2.86, 2.8, 34.56], [0.01, 2.8, 34.55], [4.3, 4.25, 33.16], [4.24, 1.32, 32.08], [4.29, 10.03, 51.11], [4.29, 7.14, 49.98], [2.86, 8.58, 48.57], [0.01, 8.58, 48.57], [4.28, 10.02, 47.16], [4.29, 7.13, 46.09], [4.29, 10.02, 44.02], [4.29, 7.13, 42.98], [2.86, 8.58, 41.56], [0.01, 8.58, 41.56], [4.29, 10.02, 40.14], [4.29, 7.13, 39.1], [4.29, 10.02, 37.02], [4.29, 7.13, 36.0], [2.87, 8.58, 34.6], [0.01, 8.58, 34.6], [4.28, 10.02, 33.2], [4.31, 7.21, 32.07], [1.44, 7.14, 51.11], [1.44, 4.25, 49.98], [0.01, 5.69, 48.57], [2.86, 5.69, 48.57], [1.43, 7.13, 47.16], [1.44, 4.25, 46.09], [1.44, 7.13, 44.02], [1.44, 4.25, 42.98], [0.01, 5.69, 41.56], [2.86, 5.69, 41.56], [1.44, 7.13, 40.14], [1.44, 4.25, 39.1], [1.44, 7.13, 37.02], [1.44, 4.24, 35.98], [0.01, 5.69, 34.58], [2.88, 5.7, 34.58], [1.44, 7.15, 33.21], [1.45, 4.31, 32.09], [1.44, 1.37, 51.11], [1.44, 10.03, 49.98], [0.01, 11.47, 48.57], [2.86, 11.46, 48.57], [1.43, 1.36, 47.16], [1.44, 10.02, 46.09], [1.44, 1.36, 44.02], [1.44, 10.02, 42.98], [0.01, 11.46, 41.56], [2.86, 11.46, 41.56], [1.44, 1.36, 40.14], [1.44, 10.02, 39.1], [1.44, 1.36, 37.02], [1.44, 10.03, 36.0], [0.01, 11.46, 34.57], [2.85, 11.46, 34.57], [1.43, 1.34, 33.13], [1.42, 9.96, 32.04]], "largest_force_eV_per_A": 0.048}, "notes_on_the_results": {"warnings": ["ZnIn₂Se₄'s bare levels, and so the dipole, are those of its partly filled plane, and may be far from a real surface's. So may the line-up, where the crystals hardly bond."]}, "run_times": ["structure search with the learned potential PET-MAD and D3 (128 atoms): 273 s on 16 vCPUs (AMD EPYC).", "r²SCAN+rVV10 potentials and edges of a bulk crystal in our DFT code, 2 runs (6 to 7 atoms): 6 s each on 16 vCPUs (AMD EPYC).", "HSE06 band edges of a bulk crystal in our DFT code, 2 runs (6 to 7 atoms): 12 to 14 s each on 16 vCPUs (AMD EPYC, Intel Xeon).", "r²SCAN+rVV10 relaxation of a slab in our DFT code, 3 runs (56 to 128 atoms): 48 to 519 s each on 16 vCPUs (AMD EPYC, Intel Xeon).", "r²SCAN+rVV10 single point of a slab in our DFT code, 3 runs (56 to 128 atoms): 20 to 123 s each on 16 vCPUs (AMD EPYC)."]}